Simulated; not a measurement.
{"formula": "Pb4LuSb3O13", "space_group": "R3m", "property": "orbital make-up of the electronic states", "method": {"name": "r²SCAN, with Löwdin's projections of the states", "program": "our DFT code", "known_error": "In our tests on 61 crystals, our DFT code and VASP agreed within 0.05 eV on a centre and 1 point on a share nine times in ten, but another choice of orbitals often changes a share by 10 to 60% of itself, and typically moves a centre by 0.1 eV, or by 0.3 for an early metal's d and 0.7 for a metal's p."}, "notes": ["Our DFT code projects the states on free atoms' orbitals, made orthogonal by Löwdin's method, and our own script averages over energy, so counts and shares are approximate.", "A shell's centre is the mean energy of the middle 80% of its filled states, over all its element's atoms, and its marks are the means around their 10% and 90% points. Its count includes its share of the bonds, so a formally empty shell has one too.", "What a shell has below the lowest energy that is counted, as in the 2s bands of N, O and F, is left out, so its count can be short.", "Energies are from the valence-band top, and states are counted down to −12 eV, or −17 for Pb 6s and Sb 5s. A shell may have gaps between its marks, so its centre is a mean and needn't be a level. Weight in a distant band can pull a mark far out, and the centre too.", "The shares of the highest filled and the lowest empty state are means over any states that are degenerate with them. Those within 0.3 eV can differ, since a flatter band nearby can outweigh that state.", "The rest of the states lies in shells that aren't named, such as most elements' outer s, or in no orbital, as between the atoms. Most metals' empty p shells aren't projected on, so their neighbours' counts and shares take in part of that weight.", "The d shell of Lu is wide enough to take in part of the neighbours' states, so its weight in the filled states can be too high.", "r²SCAN puts Lu's filled 4f levels too high, so their centre is too shallow, and their share of the highest filled states can be too high.", "These states are calculated without spin–orbit coupling, which would split Lu 4f, Pb 6p and Sb 5p.", "The remaining notes are on the crystal's structure and ground state.", "The gap in r²SCAN is typically 20 to 30% too narrow, by our tests.", "With spin–orbit coupling a gap in r²SCAN is usually too narrow, so it needn't be nearer the real one than the gap without."], "structure": {"cell": {"a": 7.536, "c": 18.54}, "sites": [["Pb", "3a", 0, 0, 0], ["Pb", "9b", 0.166, 0.834, 0.8306], ["Lu", "3a", 0, 0, 0.4973], ["Sb", "9b", 0.1672, 0.8328, 0.3305], ["O", "3a", 0, 0, 0.8768], ["O", "9b", 0.1308, 0.8692, 0.6807], ["O", "9b", 0.1444, 0.8556, 0.4348], ["O", "9b", 0.1921, 0.8079, 0.2272], ["O", "9b", 0.2019, 0.7981, 0.9797]], "relaxed_in": "r²SCAN", "starting_structure": "a guess, made by putting other elements into another crystal's structure, and relaxing or resizing it with learned potentials"}, "values": {"filled_shells": {"Pb 6s": {"electrons_per_atom": 1.8, "centre_eV": -5.48, "lower_mark_eV": -7.5, "upper_mark_eV": -0.4}, "Pb 6p": {"electrons_per_atom": 1.0, "centre_eV": -2.95, "lower_mark_eV": -5.3, "upper_mark_eV": -1.1}, "Lu 5d": {"electrons_per_atom": 1.2, "centre_eV": -3.1, "lower_mark_eV": -6.4, "upper_mark_eV": -0.9}, "Lu 4f": {"electrons_per_atom": 14.0, "centre_eV": -1.43, "lower_mark_eV": -2.0, "upper_mark_eV": -0.8}, "Sb 5s": {"electrons_per_atom": 0.7, "centre_eV": -8.22, "lower_mark_eV": -9.2, "upper_mark_eV": -5.3}, "Sb 5p": {"electrons_per_atom": 1.1, "centre_eV": -4.81, "lower_mark_eV": -6.8, "upper_mark_eV": -2.9}, "O 2p": {"electrons_per_atom": 5.0, "centre_eV": -2.46, "lower_mark_eV": -5.9, "upper_mark_eV": -0.7}}, "shares_within_0.3_eV_of_the_valence_band_top_percent": {"O 2p": 70, "Pb 6s": 18, "Lu 4f": 7, "Pb 6p": 3, "Lu 5d": 1, "the rest": 2}, "shares_within_0.3_eV_of_the_conduction_band_bottom_percent": {"Pb 6p": 67, "O 2p": 8, "Pb 6s": 4, "Sb 5s": 3, "Sb 5p": 2, "the rest": 16}, "shares_of_the_highest_filled_state_percent": {"O 2p": 70, "Pb 6s": 19, "Lu 4f": 6, "Pb 6p": 3, "the rest": 2}, "shares_of_the_lowest_empty_state_percent": {"Pb 6p": 70, "O 2p": 6, "Sb 5s": 3, "Pb 6s": 2, "Sb 5p": 2, "the rest": 17}}, "ground_state": {"method": "r²SCAN", "program": "our DFT code", "energy_above_hull_meV_per_atom": 0, "magnetic_order": "none"}, "run_times": {"this_property": ["Our DFT code, r²SCAN single point with density of states (21 atoms, 4×4×4 k-mesh, 9×9×9 k-mesh for the density of states): 83 s on 16 vCPUs (Intel Xeon)."]}}